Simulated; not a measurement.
{"formula": "FrZn2F6", "space_group": "P-31m", "property": "Bader charges", "method": {"name": "r²SCAN, with Bader's analysis of the density", "program": "our DFT code", "known_error": "In our tests on over 100 crystals, our DFT code's and VASP's mean charges of an element differed by 0.01 e in the median, and by about 0.3 e at most, in perchlorates, where our DFT code's match a calculation with all the electrons."}, "notes": ["A Bader charge is not an oxidation state: in a salt it's usually smaller, and in an alloy it also counts how the atoms share the space.", "Our own script averages the atoms' charges, and gives any maximum of the density on a bond between two like atoms of a non-metal or metalloid to those atoms.", "Electrons between the atoms, as in an electride, count as an atom's unless the density has a maximum there.", "The values leave out spin–orbit coupling.", "The remaining notes are on the crystal's structure and ground state.", "Nearly all the compounds of Fr from which the hull is built are copies of like elements' compounds, so a missing competing phase is likelier than usual.", "Without a U, r²SCAN can turn an insulating oxide or halide with moments into a metal.", "r²SCAN can give a metal moments that are too large, or that the real one lacks, and can choose the wrong order."], "caution": "The crystal's structure or ground state is in some doubt; see the notes after the results.", "values": {"mean_charges_e": {"Fr": 0.97, "Zn": 1.63, "F": -0.7}, "mean_basin_volumes_Å3": {"Fr": 41.8, "Zn": 8.1, "F": 15.7}}, "structure": {"cell": {"a": 5.318, "c": 6.684}, "sites": [["Fr", "1a", 0, 0, 0], ["Zn", "2d", "1/3", "2/3", 0.5], ["F", "6k", 0.3956, 0, 0.3329]], "relaxed_in": "r²SCAN", "starting_structure": "a guess, made by putting other elements into another crystal's structure, with its cell estimated from like compounds, by learned potentials and a fit to DFT's volumes"}, "ground_state": {"method": "r²SCAN", "program": "our DFT code", "energy_above_hull_meV_per_atom": 21, "magnetic_order": "ferromagnetic", "kind_of_order_is_decided_in_this_method": false}, "notes_on_the_results": {"notes": ["The basins leave out 7% of the cell, where the density is under 0.001 electrons per bohr³.", "The remaining notes are on the crystal's structure and ground state.", "The magnetic order is undecided, since the lowest states are too close to rank with confidence.", "The Zn ions lie on a symmetry axis and, by a rough count from the net moment, may have their d level partly filled. Uniform strains that split it led to no clearly lower state, but no run started from a Jahn–Teller distortion that alternates from ion to ion. So r²SCAN could have missed a gap that needs such a distortion, or an order of the orbitals or charges."]}, "run_times": {"this_property": ["Our DFT code, r²SCAN single point with Bader charges (9 atoms, 648 k-points, spin-polarised): 34 s on 16 vCPUs (Intel Xeon)."]}}